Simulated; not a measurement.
{"material": "amorphous Mg₅₀Si₄₀Ta₁₀ oxynitride with 35% N", "family": "silicate, aluminate and oxynitride glasses", "design": {"Al": 0, "Mg": 50, "Sr": 0, "La": 0, "Y": 0, "Sc": 0, "Ta": 10, "Ti": 0, "nitrogen": 35}, "nominal_atomic_percent": {"Mg": 21.56, "Si": 17.25, "Ta": 4.31, "O": 36.97, "N": 19.91}, "method": "One small cell of this glass, which a learned potential quenched from the melt. r²SCAN in the DFT code relaxed the atoms without spin, in a cell whose volume the potential had set, and HSE06 was run on the result. A gap lies between a cell's highest filled and lowest empty levels at Γ, so tail and defect states count. The formation energy is from the elements' crystals and O₂ and N₂ molecules, with no correction. The quench is many orders of magnitude faster than any real melt's, and the glass has no hydrogen or pores, so a deposited film may be denser or lighter. This composition may crystallise, unmix or lose nitrogen when it is really melted.", "check_against_measurements": "None of these values has been checked against measurements.", "atoms_in_the_cell": {"Mg": 18, "N": 17, "O": 30, "Si": 15, "Ta": 3}, "shows_crystalline_order": false, "formation_energy_ev_per_atom": -2.213, "r2scan_gap_ev": 3.197, "hse06_gap_ev": 4.155, "relaxation": {"converged": true, "steps": 10, "energy_change_ev": -0.23, "largest_force_left_ev_per_angstrom": 0.049}, "structure_from_the_learned_potential": {"cubic_cell_side_angstrom": 10.018, "positions_angstrom": {"Mg": [[4.676, 7.459, 6.812], [9.242, 9.89, 4.177], [5.677, 0.068, 2.039], [2.067, 5.552, 6.889], [0.144, 2.058, 9.406], [3.821, 2.463, 9.74], [7.556, 0.188, 9.723], [9.234, 6.56, 5.343], [8.049, 6.701, 8.21], [5.242, 5.276, 1.419], [6.171, 5.023, 6.356], [3.427, 6.067, 4.331], [7.217, 2.012, 5.025], [9.201, 4.094, 7.071], [1.201, 6.886, 9.63], [1.774, 4.934, 2.128], [3.513, 7.987, 2.063], [7.901, 7.251, 1.431]], "N": [[2.145, 1.401, 9.184], [9.217, 0.371, 8.508], [3.625, 4.125, 7.247], [0.569, 8.299, 4.678], [3.266, 1.945, 1.712], [2.84, 7.154, 5.945], [5.032, 8.42, 3.386], [8.053, 0.148, 5.783], [5.451, 9.344, 5.944], [8.605, 3.525, 1.45], [3.184, 2.914, 4.825], [0.359, 1.408, 1.384], [0.612, 4.727, 5.707], [1.604, 9.515, 7.138], [8.093, 1.816, 3.213], [4.008, 1.37, 7.189], [7.561, 7.759, 4.611]], "O": [[5.078, 1.026, 3.766], [1.928, 9.123, 2.358], [5.35, 6.199, 4.954], [2.995, 9.681, 4.906], [8.025, 5.527, 6.651], [0.718, 3.629, 3.085], [4.741, 8.936, 8.423], [6.619, 0.815, 8.013], [8.102, 5.89, 0.001], [9.527, 3.84, 8.957], [4.487, 4.269, 9.876], [2.056, 6.746, 2.867], [5.926, 3.418, 2.366], [0.345, 1.542, 4.139], [8.298, 2.472, 6.73], [9.562, 7.902, 2.219], [4.476, 7.031, 0.554], [2.671, 5.987, 8.753], [0.55, 5.403, 0.73], [1.251, 8.93, 9.796], [9.909, 7.565, 8.191], [6.599, 8.663, 0.446], [5.339, 6.001, 7.965], [6.528, 6.352, 2.502], [4.165, 9.547, 0.829], [3.687, 4.711, 2.747], [5.705, 3.136, 5.72], [7.135, 8.138, 7.396], [6.668, 1.414, 0.919], [1.36, 2.13, 6.717]], "Si": [[8.205, 0.946, 7.241], [7.157, 8.744, 5.916], [9.666, 2.385, 2.606], [4.17, 2.897, 6.268], [0.424, 9.121, 8.353], [2.286, 1.046, 7.529], [0.922, 7.978, 3.033], [4.56, 9.619, 4.502], [5.208, 0.174, 7.416], [6.166, 7.164, 3.86], [9.16, 4.664, 0.314], [5.022, 8.428, 9.981], [7.283, 2.569, 1.921], [1.974, 8.57, 5.683], [4.065, 5.129, 8.544]], "Ta": [[1.233, 3.041, 5.006], [1.963, 0.551, 0.974], [4.166, 2.812, 3.082]]}}, "structure_relaxed_by_dft": {"cubic_cell_side_angstrom": 10.018, "positions_angstrom": {"Mg": [[4.714, 7.45, 6.81], [9.336, 9.916, 4.336], [5.699, 0.025, 2.069], [2.074, 5.558, 6.902], [0.046, 2.079, 9.492], [3.598, 2.658, 9.503], [7.515, 0.146, 9.725], [9.245, 6.568, 5.309], [8.042, 6.69, 8.181], [5.234, 5.284, 1.429], [6.236, 5.018, 6.338], [3.449, 6.09, 4.328], [7.228, 2.027, 5.068], [9.263, 4.09, 7.033], [1.201, 6.896, 9.627], [1.767, 4.945, 2.14], [3.495, 8.005, 2.064], [7.918, 7.175, 1.438]], "N": [[2.032, 1.403, 9.153], [9.183, 0.356, 8.545], [3.559, 4.036, 7.396], [0.585, 8.27, 4.671], [3.233, 2.035, 1.663], [2.875, 7.157, 5.954], [5.003, 8.402, 3.399], [8.051, 0.163, 5.82], [5.442, 9.357, 5.935], [8.655, 3.441, 1.298], [3.244, 2.967, 4.829], [0.379, 1.364, 1.447], [0.654, 4.73, 5.664], [1.558, 9.482, 7.133], [8.096, 1.938, 3.262], [3.956, 1.34, 7.205], [7.557, 7.795, 4.579]], "O": [[5.037, 1.026, 3.735], [1.893, 9.134, 2.339], [5.374, 6.179, 4.952], [2.966, 9.69, 4.89], [8.082, 5.529, 6.613], [0.717, 3.634, 3.088], [4.735, 8.923, 8.44], [6.588, 0.807, 8.023], [8.132, 5.873, 9.981], [9.668, 3.902, 8.892], [4.485, 4.329, 9.902], [2.076, 6.75, 2.874], [5.924, 3.414, 2.298], [0.372, 1.543, 4.13], [8.285, 2.483, 6.808], [9.589, 7.779, 2.187], [4.464, 7.047, 0.574], [2.703, 6.062, 8.734], [0.575, 5.405, 0.728], [1.23, 8.928, 9.803], [9.89, 7.559, 8.188], [6.598, 8.617, 0.455], [5.353, 5.961, 7.918], [6.526, 6.333, 2.505], [4.17, 9.557, 0.858], [3.699, 4.74, 2.74], [5.718, 3.123, 5.837], [7.103, 8.1, 7.358], [6.738, 1.33, 1.0], [1.337, 2.092, 6.665]], "Si": [[8.192, 0.951, 7.274], [7.146, 8.761, 5.899], [9.695, 2.36, 2.677], [4.164, 2.906, 6.327], [0.395, 9.11, 8.371], [2.223, 1.01, 7.516], [0.922, 7.961, 3.024], [4.533, 9.625, 4.501], [5.182, 0.163, 7.419], [6.165, 7.159, 3.859], [9.208, 4.662, 0.251], [5.012, 8.442, 10.009], [7.314, 2.583, 1.899], [1.985, 8.551, 5.685], [4.073, 5.168, 8.561]], "Ta": [[1.282, 3.053, 5.002], [1.962, 0.566, 0.956], [4.167, 2.838, 3.03]]}}, "run_times": ["a learned potential's quench at 7 K/ps in LAMMPS, 4 melts to a run, 4 runs (399 atoms): 3,390 to 5,241 s each on 4 vCPUs (AMD EPYC, Intel Xeon).", "a learned potential's quench of 6 small cells in LAMMPS (79 atoms): 230 s on 4 vCPUs (AMD EPYC).", "r²SCAN relaxation, 5 runs (79 to 83 atoms): 44 to 113 s each on 16 vCPUs (AMD EPYC, Intel Xeon).", "r²SCAN single point, 5 runs (79 to 83 atoms): 7 to 19 s each on 16 vCPUs (AMD EPYC, Intel Xeon).", "HSE06 single point, 5 runs (79 to 83 atoms): 19 to 26 s each on 16 vCPUs (AMD EPYC, Intel Xeon)."]}